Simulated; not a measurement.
{"formula": "Sr2Au2Pb", "space_group": "Cmmm", "property": "orbital make-up of the electronic states", "method": {"name": "r²SCAN, with Löwdin's projections of the states", "program": "our DFT code", "known_error": "In our tests on 61 crystals, our DFT code and VASP agreed within 0.05 eV on a centre and 1 point on a share nine times in ten, but another choice of orbitals often changes a share by 10 to 60% of itself, and typically moves a centre by 0.1 eV, or by 0.3 for an early metal's d and 0.7 for a metal's p."}, "notes": ["Our DFT code projects the states on free atoms' orbitals, made orthogonal by Löwdin's method, and our own script averages over energy, so counts and shares are approximate.", "A shell's centre is the mean energy of the middle 80% of its filled states, over all its element's atoms, and its marks are the means around their 10% and 90% points. Its count includes its share of the bonds, so a formally empty shell has one too.", "Energies are from the Fermi level, and states are counted down to −12 eV, or −17 for Pb 6s and Pb 6p. A shell may have gaps between its marks, so its centre is a mean and needn't be a level. Weight in a distant band can pull a mark far out, and the centre too.", "Densities of states are of both spins, and are converged to about 5%, except beside narrow peaks and in dips. Those at the Fermi level are averaged over about 0.1 eV, so beside a steep edge they take in its tail.", "The rest of the states lies in shells that aren't named, such as most elements' outer s, or in no orbital, as between the atoms. Most metals' empty p shells aren't projected on, so their neighbours' counts and shares take in part of that weight.", "The empty d shell of Sr is projected on for the shares, and not for the counts.", "The d shell of Sr is wide enough to take in part of the neighbours' states, so its weight at the Fermi level can be too high.", "These states are calculated without spin–orbit coupling, which would split Au 5d and Pb 6p."], "caution": "The crystal's structure or ground state is in some doubt; see the notes after the results.", "structure": {"cell": {"a": 4.596, "b": 15.652, "c": 3.979}, "sites": [["Sr", "4i", 0, 0.1297, 0], ["Au", "4j", 0, 0.3019, 0.5], ["Pb", "2c", 0.5, 0, 0.5]], "relaxed_in": "r²SCAN", "starting_structure": "a guess, made by putting other elements into another crystal's structure, and relaxing or resizing it with learned potentials"}, "values": {"filled_shells": {"Au 5d": {"electrons_per_atom": 9.8, "centre_eV": -4.55, "lower_mark_eV": -5.5, "upper_mark_eV": -3.5}, "Pb 6s": {"electrons_per_atom": 1.8, "centre_eV": -8.47, "lower_mark_eV": -9.1, "upper_mark_eV": -4.9}, "Pb 6p": {"electrons_per_atom": 3.4, "centre_eV": -1.55, "lower_mark_eV": -4.1, "upper_mark_eV": -0.3}}, "states_at_the_fermi_level_per_eV_per_atom": 0.48, "mean_states_per_eV_per_atom_in_ranges_from_the_fermi_level": {"−1.5 to 0 eV": 0.42, "−0.3 to 0 eV": 0.47, "0 to 0.3 eV": 0.48, "0 to 1.5 eV": 0.46}, "shares_at_the_fermi_level_percent": {"Pb 6p": 38, "Sr 4d": 33, "Au 5d": 4, "Pb 6s": 1, "the rest": 24}, "states_at_the_fermi_level_per_eV_per_atom_of_its_element": {"Sr 4d": 0.39, "Au 5d": 0.053, "Pb 6s": 0.032, "Pb 6p": 0.91}}, "ground_state": {"method": "r²SCAN", "program": "our DFT code", "energy_above_hull_meV_per_atom": 0, "magnetic_order": "none"}, "notes_on_the_results": {"notes": ["Within 1.5 eV of the Fermi level the density of states, per eV and atom and averaged over about 0.1 eV, is highest (0.64) at the upper end of that range. Within 1.5 eV of the Fermi level it is lowest (0.33) at −0.95 eV.", "The remaining notes are on the crystal's structure and ground state.", "Learned potentials relaxed some other structures of this formula and put them higher, and DFT didn't calculate them, so one may still be lower."]}, "run_times": {"this_property": ["Our DFT code, r²SCAN single point with density of states, 2 runs (5 atoms, 576 k-points, 3,825-point k-mesh for the density of states): 31 to 39 s each on 16 vCPUs (Intel Xeon).", "Of these, the runs added for the analysis of the shells (methods run: r²SCAN) used 8.3 vCPU-minutes.", "Of these, the runs added for the analysis of the Fermi level (methods run: r²SCAN) used 10 vCPU-minutes.", "A calculation may also rest on runs that weren't added for it."]}}